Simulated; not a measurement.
{"series": "Pairs of Sc on a site of Si with a defect on a site of C in 4H-SiC, at the charge +2", "what_changes": "the partner", "about": "These values are gathered from the members' own records, and the series may have further members that aren't given here. A pair of members is compared in the methods that have both. The methods disagree on it if two put it in opposite orders, each by more than any stated margin, and it's otherwise too close to tell if one is within that margin. Signs are counted likewise. A percentage is null where the mean size is within the margin. Agreement between methods doesn't show that they're right.", "quantities": [{"quantity": "the relaxation volume with the Fermi level tied to the conduction band's edge, in Å³", "methods_and_checks": ["Plane-wave PAW DFT, from supercells' stresses, with each method on its own lattice. Against measurements, and as a share of their mean size, HSE06 missed the volumes of 12 dopants in Si, Ge, GaAs and diamond by 20% on average, the pressure shifts of 16 levels in Si, Ge, GaAs and InP by 19%, and the traceless dipoles of 6 defects in Si and diamond by 26%, with every clear sign right. Most of those levels' shifts are largely the band's own. No other host was checked, and so no oxide or nitride."], "members": [{"member": "Cl on a site of C", "HSE06": 19.0, "DD-r²SCAN": 19.4, "r²SCAN": 19.5}, {"member": "F on a site of C", "HSE06": 11.6, "DD-r²SCAN": 11.8, "r²SCAN": 11.9}], "agreement": {"margin": 0.7, "all methods": {"on_each_member's_sign": {"agree": 2, "disagree": 0}, "on_each_pair's_order": {"agree": 1, "disagree": 0}}, "DD-r²SCAN against HSE06": {"on_each_member's_sign": {"agree": 2, "disagree": 0}, "on_each_pair's_order": {"agree": 1, "disagree": 0}, "mean_difference": 0.3, "mean_absolute_difference_as_percent_of_the_mean_size": 2.0, "mean_absolute_difference_in_changes_between_members_as_percent_of_their_mean_size": 2.7}, "r²SCAN against HSE06": {"on_each_member's_sign": {"agree": 2, "disagree": 0}, "on_each_pair's_order": {"agree": 1, "disagree": 0}, "mean_difference": 0.4, "mean_absolute_difference_as_percent_of_the_mean_size": 2.6, "mean_absolute_difference_in_changes_between_members_as_percent_of_their_mean_size": 2.7}}}]}